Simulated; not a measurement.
{"title": "Ordered monolayers of R–PO(OH)₂ (R = ethyl) on bare Au(111)", "method": "Plane-wave PAW DFT in VASP 6.6.1, at 0 K with no vibrations. rev-vdW-DF2 relaxed the structures, and r²SCAN+rVV10, optB88-vdW and BEEF-vdW are single points on those. The three vdW-DFs use VASP's recommended PAW datasets at 500 eV, and r²SCAN+rVV10 harder ones at 600 eV. The single points have real-space projectors, a dipole correction and on a metal a finer mesh of k-points than the relaxations. Smearing is Gaussian, of 0.15 eV on a metal and otherwise 0.03, and energies are extrapolated to none. At each density, rigid molecules with extended chains were packed from random starts, the learned potential PET-MAD-S with D3 relaxed and varied the best of those, and DFT relaxed the lowest few. The free molecule is the lowest of up to four conformers, with its chain extended. A second search on the potential began from the lowest arrangements of the heads and their protons that it had found with ethyl tails.", "known_errors": "This kind of calculation missed our marks against measured monolayers, each of which was compared at its measured density, or else at the one with the lowest energy per molecule. For 33 layers the change of work function was off by 0.5 to 0.6 eV (69 to 87%, by the functional), mostly too negative, which is about as poor as guessing one value. Only 8 of those were measured from a clean face, and there rev-vdW-DF2 was off by 0.4 eV (56%). The tilts of 22 were off by 23° (109%), mostly too large. The thicknesses of 13 were off by 18%, and the densities of 18 by 19%, both mostly too small. The energies are unchecked. A second, harder search of 55 random layers found a packing over 0.1 eV lower for 3 of them, by up to 0.3 eV (16%). It moved their changes of work function, which depend strongly on the packing, by about 0.14 eV (12%) on average, and by up to 1.6 eV. Finer k-points moved 16 layers' energies by at most 0.02 eV (0.3% on average). The layer is a perfect crystal with at most three molecules in its cell, on a flat face. So small a cell can space the heads unevenly, which overstates a layer's crowding. A real layer has disordered chains, domains and pinholes, and may rebuild the face, as thiolates do on Cu, Ag and Au by binding adatoms. The search started from the stated form of the head, with acidic protons free to move, so another form may be lower. No barrier to forming the layer, or to its falling apart, was calculated. The energies leave out the entropy that a gas loses on binding, and any solvent, so they don't by themselves say which density forms. ", "face": {"name": "bare Au(111)", "made": "The slab was cut from the bulk crystal, with 4 atomic layers. The lowest 2 are held at the bulk's places. It keeps the lattice constants of r²SCAN+rVV10, and was relaxed again in each layer's own cell.", "caveat": "The slab lacks the real face's herringbone reconstruction."}, "molecule": {"formula": "C₂H₇O₃P", "smiles": "OP(=O)(O)CC", "R": "ethyl"}, "equation": "R–PO(OH)₂ → RPO₃H* + ½ H₂", "notation": "* marks what is on the face, and a negative energy is downhill from the clean face and the gas. A tilt is from the face's normal, and the thickness runs from the clean face's highest atom to each molecule's highest, both other than H, and is averaged over the cell's molecules. The change of work function is that of the vacuum level over the face, against that under the slab.", "layers": [{"molecules_per_nm²": 4.58, "area_per_molecule_Å²": 21.8, "molecules_in_the_cell": 1, "k_points": "9×9", "energy_of_the_equation_per_molecule_eV": {"rev-vdW-DF2": -0.53, "r²SCAN+rVV10": -0.69, "optB88-vdW": -0.72, "BEEF-vdW": -0.05}, "energy_per_area_in_rev-vdW-DF2_eV_per_nm²": -2.4, "change_of_work_function_eV": {"rev-vdW-DF2": -1.21, "r²SCAN+rVV10": -1.05, "optB88-vdW": -1.15, "BEEF-vdW": -0.95}, "work_function_of_the_clean_slab_eV": {"rev-vdW-DF2": 5.44, "r²SCAN+rVV10": 5.25, "optB88-vdW": 5.46, "BEEF-vdW": 5.34}, "thickness_Å": 5.2, "each_molecule's_bonds_to_the_face_Å": ["O–Au 2.21, O–Au 2.34"], "packings_relaxed_with_the_potential": 200, "DFT's_other_packings_above_it_eV_per_molecule": [0.02, 0.08]}, {"molecules_per_nm²": 3.92, "area_per_molecule_Å²": 25.5, "molecules_in_the_cell": 2, "k_points": "4×9", "energy_of_the_equation_per_molecule_eV": {"rev-vdW-DF2": -0.52, "r²SCAN+rVV10": -0.66, "optB88-vdW": -0.68, "BEEF-vdW": -0.06}, "energy_per_area_in_rev-vdW-DF2_eV_per_nm²": -2.0, "change_of_work_function_eV": {"rev-vdW-DF2": -0.75, "r²SCAN+rVV10": -0.61, "optB88-vdW": -0.68, "BEEF-vdW": -0.51}, "work_function_of_the_clean_slab_eV": {"rev-vdW-DF2": 5.49, "r²SCAN+rVV10": 5.3, "optB88-vdW": 5.5, "BEEF-vdW": 5.39}, "thickness_Å": 4.9, "each_molecule's_bonds_to_the_face_Å": ["O–Au 2.21, O–Au 2.27", "O–Au 2.36, O–Au 2.41"], "packings_relaxed_with_the_potential": 236, "DFT's_other_packings_above_it_eV_per_molecule": [0.0, 0.03, 0.09]}, {"molecules_per_nm²": 3.43, "area_per_molecule_Å²": 29.1, "molecules_in_the_cell": 1, "k_points": "7×8", "energy_of_the_equation_per_molecule_eV": {"rev-vdW-DF2": -0.51, "r²SCAN+rVV10": -0.64, "optB88-vdW": -0.67, "BEEF-vdW": -0.09}, "energy_per_area_in_rev-vdW-DF2_eV_per_nm²": -1.8, "change_of_work_function_eV": {"rev-vdW-DF2": -0.85, "r²SCAN+rVV10": -0.72, "optB88-vdW": -0.81, "BEEF-vdW": -0.62}, "work_function_of_the_clean_slab_eV": {"rev-vdW-DF2": 5.46, "r²SCAN+rVV10": 5.26, "optB88-vdW": 5.47, "BEEF-vdW": 5.35}, "thickness_Å": 4.5, "each_molecule's_bonds_to_the_face_Å": ["O–Au 2.24, O–Au 2.33"], "packings_relaxed_with_the_potential": 187, "DFT's_other_packings_above_it_eV_per_molecule": [0.06]}], "between_the_densities": {"molecules_per_nm²_with_the_lowest_energy_per_molecule": {"rev-vdW-DF2": 4.58, "r²SCAN+rVV10": 4.58, "optB88-vdW": 4.58, "BEEF-vdW": 3.43}, "one_density_is_within_0.05_eV_of_the_lowest_in_every_method": true, "energy_of_each_added_molecule_eV": {"from 3.43 to 3.92 per nm²": {"rev-vdW-DF2": -0.6, "r²SCAN+rVV10": -0.8, "optB88-vdW": -0.7, "BEEF-vdW": 0.2}, "from 3.92 to 4.58 per nm²": {"rev-vdW-DF2": -0.6, "r²SCAN+rVV10": -0.8, "optB88-vdW": -1.0, "BEEF-vdW": 0.0}}, "note": "An added molecule's energy is a small difference between two layers, which magnifies their errors several times."}, "structure_of_one_layer": {"molecules_per_nm²": 4.58, "cell_Å": [[-0.0, 5.022, 0.0], [-4.349, -2.511, 0.0], [0.0, 0.0, 30.0]], "atoms_Å": ["Au -2.90 1.67 1.00 held", "Au -1.45 0.84 3.37 held", "Au 0.01 0.00 5.76", "Au -2.91 1.67 8.16", "Au -1.45 -0.84 1.00 held", "Au 0.00 3.35 3.37 held", "Au -2.91 0.01 5.76", "Au -1.47 -0.83 8.10", "Au 0.00 1.67 1.00 held", "Au -2.90 -1.67 3.37 held", "Au -1.46 2.50 5.77", "Au -0.02 1.66 8.12", "O -3.08 1.61 10.49", "P -4.08 0.58 11.00", "O -4.09 -0.78 10.30", "O -5.57 1.21 10.90", "C -3.77 0.26 12.75", "C -4.77 -0.73 13.35", "H -6.29 0.51 10.83", "H -3.78 1.23 13.28", "H -2.74 -0.13 12.79", "H -5.79 -0.30 13.37", "H -4.49 -0.99 14.38", "H -4.82 -1.65 12.74"]}, "run_times": ["rev-vdW-DF2 relaxation of a molecule in VASP, with the learned potential PET-MAD-S choosing the steps, 4 runs (13 atoms): 267 to 463 s each on 32 vCPUs (AMD EPYC, Intel Xeon).", "single points of a molecule in VASP, in rev-vdW-DF2, optB88-vdW, BEEF-vdW (13 atoms): 203 s on 32 vCPUs (Intel Xeon).", "single points of a molecule in VASP, in r²SCAN+rVV10 (13 atoms): 279 s on 32 vCPUs (AMD EPYC).", "rev-vdW-DF2 relaxation of a molecule in VASP, with the learned potential PET-MAD-S choosing the steps (2 atoms): 160 s on 8 vCPUs (AMD EPYC).", "single points of a molecule in VASP, in rev-vdW-DF2, optB88-vdW, BEEF-vdW (2 atoms): 206 s on 8 vCPUs (AMD EPYC).", "single points of a molecule in VASP, in r²SCAN+rVV10 (2 atoms): 183 s on 8 vCPUs (AMD EPYC).", "search over packings with the learned potential PET-MAD-S and D3, 10 runs (24 to 28 atoms): 103 to 227 s each on 16 vCPUs (AMD EPYC, Intel Xeon).", "rev-vdW-DF2 relaxation in VASP, with the learned potential PET-MAD-S choosing the steps, 12 runs (12 to 28 atoms): 320 to 1,753 s each on 16 vCPUs (AMD EPYC).", "single points in VASP, in rev-vdW-DF2, optB88-vdW, BEEF-vdW, 6 runs (12 to 28 atoms): 945 to 3,706 s each on 16 vCPUs (AMD EPYC).", "single points in VASP, in r²SCAN+rVV10, 6 runs (12 to 52 atoms): 1,080 to 3,556 s each on 32 vCPUs (AMD EPYC, Intel Xeon).", "single points in VASP, in rev-vdW-DF2, with spin, 2 runs (24 to 28 atoms): 326 to 506 s each on 16 vCPUs (AMD EPYC).", "search over packings with the learned potential PET-MAD-S and D3, 5 runs (52 atoms): 321 to 430 s each on 32 vCPUs (AMD EPYC).", "rev-vdW-DF2 relaxation in VASP, with the learned potential PET-MAD-S choosing the steps, 4 runs (52 atoms): 554 to 1,478 s each on 32 vCPUs (AMD EPYC, Intel Xeon).", "single points in VASP, in rev-vdW-DF2, optB88-vdW, BEEF-vdW, 2 runs (52 atoms): 1,963 to 2,073 s each on 32 vCPUs (AMD EPYC).", "single points in VASP, in rev-vdW-DF2, with spin (52 atoms): 662 s on 32 vCPUs (AMD EPYC)."]}